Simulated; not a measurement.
{"formula": "Y2B5", "space_group": "P2_1/c", "property": "core-level binding energy in X-ray photoemission", "of": {"line": "Y 3d5/2"}, "method": {"name": "HSE06 without the valence electrons' spin–orbit coupling, with a core electron lifted to the Fermi level on one atom in a supercell of 56 atoms, and the valence electrons relaxed (ΔSCF)", "program": "dft", "known_error": "In our tests without moments, this calculation in HSE06 put 15 measured lines of elements past Ti too low by 0.4 to 2.8 eV, so only differences between one element's crystals should be set against measurements."}, "notes": ["The sites of Y are numbered as the structure lists them, and a value without a site is the mean over its atoms.", "The energies are the calculation's own, with no measured line to set their scale. In the supercell, the DFT code's search for a lower state of the electrons was off. Satellites, vibrations and surfaces are left out."], "values": {"binding_energy_from_the_fermi_level_eV": 154.67, "binding_energy_from_the_fermi_level_by_site_eV": {"Y1": 154.88, "Y2": 154.45}, "counted_from": "the Fermi level"}, "structure": {"cell": {"a": 7.09, "b": 7.105, "c": 7.13, "beta": 103.27}, "sites": [["Y", "4e", 0.2312, 0.1922, 0.1255], ["Y", "4e", 0.2415, 0.6853, 0.2532], ["B", "4e", 0.0742, 0.5103, 0.9248], ["B", "4e", 0.3141, 0.5018, 0.9592], ["B", "4e", 0.4964, 0.1733, 0.4605], ["B", "4e", 0.4965, 0.5383, 0.8262], ["B", "4e", 0.5015, 0.0898, 0.9105]], "relaxed_in": "r²SCAN", "starting_structure": "a guess, made by putting other elements into another crystal's structure, and relaxing or resizing it with learned potentials"}, "ground_state": {"method": "r²SCAN", "program": "dft", "energy_above_hull_meV_per_atom": 0, "magnetic_order": "none"}, "notes_on_the_results": {"notes": ["The same calculation in plain r²SCAN gives a mean of 156.05 eV. Part of that difference is the core's own, and alike in all of the element's crystals."]}, "run_times": {"this_property": ["HSE06 single point (28 atoms, 72 k-points): 68 s on 16 vCPUs (AMD EPYC).", "HSE06 ΔSCF core-level binding energy from a ground state and a spin-polarised core-hole run, 2 runs (56 atoms, 36 k-points): 27 to 32 min each on 32 vCPUs (Intel Xeon).", "r²SCAN single point (28 atoms, 72 k-points): 7 s on 16 vCPUs (AMD EPYC).", "r²SCAN ΔSCF core-level binding energy from a ground state and a spin-polarised core-hole run, 2 runs (56 atoms, 36 k-points): 2.2 to 2.6 min each on 16 vCPUs (AMD EPYC).", "Together these used 33 vCPU-hours."]}}